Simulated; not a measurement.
{"material": "Pnma CaSc₂O₄(100) on Pmc2₁ InGaN₂(010) [wurtzite (10-10)]", "family": "junctions of semiconductors and insulators", "design": {"substrate": "InGaN2", "film": "CaSc2O4", "fit": 1}, "method": "One abrupt interface between two stoichiometric slabs in vacuum, at 0 K, with the film strained to the substrate. Indices are on the axes of each space group's standard setting. Each crystal was relaxed beforehand in r²SCAN+rVV10 in VASP. The learned potential PET-MAD ranked its faces and endings, and with D3 chose the arrangement, and but for magnetic metals and some other magnets set the film's thinning and inner displacements and each slab's far face, which DFT holds as they are. r²SCAN+rVV10 in our DFT code (PAW, 480 eV, dipole correction) relaxed up to 6 Å on each side of the interface, and the same atoms of each slab alone, for up to three pairs of endings. The values are those of the pair with the highest work of separation less the cost of its two cuts, which is the potential's less what the bare slabs gain in DFT. Band edges are those of the unstrained bulk crystals in HSE06, plus any spin–orbit shift from r²SCAN in VASP, lined up by the atoms' potentials in each slab's middle, and followed to the interface along any field there.", "check_against_measurements": {"summary": "The valence offsets were compared with published measurements on 103 pairs, whatever face was measured, and the conduction offsets on 40, many of them derived from measured gaps. They were 0.91 and 0.93 eV off (root mean square). Half of the valence offsets were within 0.38 eV, but 19 missed by over 1 eV, and the worst by 3.9 eV. Sorted afterwards, those with a face that is said to be made neutral by a partly filled plane, or with a warning of a field, did no better than predicting no change, and those with a gap of over 6 eV were about 1.2 eV off. The work and the dipole are unchecked. About a fifth of the library was added after this comparison: most of its magnets, ordered alloys and semimetals, every crystal of over 24 atoms, and those with Pr, Nd or a noble gas.", "properties": {"valence offset": {"bar": "missed, with a mean error in a change of 0.92 eV, against a bar of 0.35 and 1.76 for predicting no change", "least_change_taken_as_resolved": "0.95 eV"}, "conduction offset": {"bar": "missed, with a mean error in a change of 0.70 eV, against a bar of 0.35 and 1.42 for predicting no change", "least_change_taken_as_resolved": "0.95 eV"}}}, "warnings": ["Under this face, InGaN₂'s ordered cell has planes with unlike shares of In and Ga, where a random alloy's are alike. So its bare levels and the values belong to this ordering and ending, and needn't be the alloy's.", "InGaN₂ is a small ordered cell, which stands for a crystal whose mixed atoms are usually disordered. Its gap and band edges may differ from a random one's by a few tenths of an eV.", "Only those faces of CaSc₂O₄ that have small cells were tried, so it may have one of lower energy.", "Nothing tests how far the two crystals would react in time, or whether this interface could be grown. Other faces, endings or oxygen contents can give very different values."], "caution": "Some of these results are doubtful; see the notes after them.", "substrate": {"formula": "InGaN2", "space_group": "Pmc2_1", "lattice_lengths_A": [3.341, 5.848, 5.45], "face": "(010)", "cells_in_the_ending": 1, "outer_planes_before_relaxing": "GaN, InN at 1.0 Å", "on_the_relaxed_bare_face": "each element's outermost atom lies at a depth of 0.0 Å for N, 0.4 Å for Ga and 0.9 Å for In", "hse06_gap_eV": 1.59, "r2scan_rvv10_gap_without_spin_orbit_coupling_eV": 0.82, "spin_orbit_coupling_included": true, "bare_ionisation_energy_eV": 6.56, "bare_electron_affinity_eV": 4.97}, "film": {"formula": "CaSc2O4", "space_group": "Pnma", "lattice_lengths_A": [9.422, 3.139, 11.103], "face": "(100)", "cells_in_the_ending": 1, "outer_planes_before_relaxing": "Ca, O at 0.3 Å, O at 1.1 Å, Sc₂O at 1.6 Å (the cut goes through a plane of Ca₂, and leaves it partly filled, with Ca)", "on_the_relaxed_bare_face": "each element's outermost atom lies at a depth of 0.0 Å for Ca, 0.1 Å for O and 1.3 Å for Sc", "note": "The lattice lengths are the unstrained crystal's, and the bare levels the strained film's.", "hse06_gap_eV": 5.2, "r2scan_rvv10_gap_without_spin_orbit_coupling_eV": 3.99, "spin_orbit_coupling_included": false, "bare_ionisation_energy_eV": 5.64, "bare_electron_affinity_eV": 0.45}, "fit": "2 cells of CaSc₂O₄(100) on 4 of InGaN₂(010), with [010] along [10-1], in 72.8 Å² and 240 atoms; the film is strained by +5.0% and −0.5% in the plane and −1.2% along its normal", "values": {"valence_offset_eV": -0.72, "conduction_offset_eV": 2.88, "work_of_separation_J_per_m2": 1.01, "shortest_distance_across_A": 1.88, "interface_dipole_eV": -1.64, "alignment": "straddling (type I), with the lower conduction edge in InGaN₂ and the higher valence edge in InGaN₂"}, "standard_errors": {}, "definitions": {"valence_offset_eV": "The film's valence edge less the substrate's.", "conduction_offset_eV": "The film's conduction edge less the substrate's.", "work_of_separation_J_per_m2": "The energy to part the interface into two relaxed slabs, with the film still strained.", "shortest_distance_across_A": "The shortest distance between an atom of the substrate and one of the film.", "interface_dipole_eV": "How far joining raises the film's levels against the substrate's, from where a common vacuum level puts them."}, "search": ["the learned potential PET-MAD, with D3's dispersion, relaxed 32 placings of 2 pairs of endings, and has a work of separation of 1.06 J/m² for this one", "InGaN₂ ends, before relaxing and in one cell of its face, in GaN, InN at 1.0 Å", "CaSc₂O₄ ends, before relaxing and in one cell of its face, in Ca, O at 0.3 Å, O at 1.1 Å, Sc₂O at 1.6 Å (the cut goes through a plane of Ca₂, and leaves it partly filled, with Ca)", "InGaN₂'s indices are on its ordered cell's axes, and its (010) is the (10-10) face of its parent wurtzite"], "other_endings": ["in the same DFT with InGaN₂ ending in InN, GaN at 1.0 Å, GaN at 2.8 Å, which ranks 0.04 J/m² behind: valence offset −0.98 eV, conduction offset +2.62 eV, dipole −1.16 eV and work of separation 0.92 J/m², with a bare ionisation energy of 5.82 eV for InGaN₂ and O–In nearest across (its joined cell's furthest atom, of In, moved 0.75 Å)"], "bonding": "shortest distance across 1.88 Å (O–Ga, the film's atom first); contacts within 1.17 times their covalent radii and 0.7 Å of both atoms' shortest: O–Ga 2.7 per nm² at 1.88–1.95 Å, Ca–N 2.7 per nm² at 2.42–2.56 Å, Sc–N 2.7 per nm² at 2.49–2.52 Å, Ca–Ga 1.4 per nm² at 2.73 Å, Ca–In 1.4 per nm² at 2.94 Å", "structure": {"cell_A": [[3.341, 5.45, 0.0], [-10.023, 5.45, 0.0], [0.0, 0.0, 56.0]], "symbols": "N Ga N In In N Ga N N Ga N In In N Ga N N Ga N In In N Ga N N Ga N In In N Ga N N Ga N In In N Ga N N Ga N In In N Ga N N Ga N In In N Ga N N Ga N In In N Ga N N Ga N In In N Ga N N Ga N In In N Ga N N Ga N In In N Ga N N Ga N In In N Ga N N Ga N In In N Ga N N Ga N In In N Ga N N Ga N In In N Ga N N Ga N In In N Ga N Ca O O Sc O Sc O O Sc Sc O O O Ca Ca O O Sc O Sc O O Sc Sc O O O Ca Ca O O Sc O Sc O O Sc Sc O O O Ca Ca O O O Sc Sc O O Sc Sc O O O Ca Ca O O Sc O Sc O O Sc Sc O O O Ca Ca O O Sc O Sc O O Sc Sc O O O Ca Ca O O Sc O Sc O O Sc Sc O O O Ca Ca O O O Sc Sc O O Sc Sc O O O Ca", "substrate_atoms": 128, "positions_from_the_learned_potential_A": [[-5.01, 8.96, 7.53], [-8.36, 5.28, 7.89], [-6.69, 6.04, 8.48], [-6.68, 8.19, 8.47], [-6.69, 10.87, 10.63], [-6.68, 8.71, 10.64], [-5.01, 8.18, 11.54], [-5.01, 6.23, 11.65], [-5.01, 8.95, 13.33], [-8.35, 5.44, 13.43], [-6.68, 6.0, 14.34], [-6.68, 8.17, 14.4], [-6.68, 10.9, 16.43], [-6.68, 8.73, 16.49], [-5.01, 8.17, 17.4], [-5.01, 6.22, 17.5], [-5.01, 8.95, 19.18], [-8.35, 5.44, 19.28], [-6.68, 6.0, 20.18], [-6.68, 8.17, 20.25], [-6.68, 10.9, 22.27], [-6.68, 8.73, 22.34], [-5.01, 8.17, 23.25], [-5.01, 6.22, 23.35], [-4.98, 8.95, 25.03], [-8.39, 5.45, 25.09], [-6.7, 6.04, 25.9], [-6.74, 8.2, 25.92], [0.0, 0.1, 28.19], [-6.77, 8.84, 28.07], [-5.09, 8.08, 28.32], [-5.08, 6.33, 28.81], [-5.01, 3.51, 7.53], [-5.01, 5.28, 7.89], [-3.34, 6.04, 8.48], [-3.34, 8.19, 8.47], [-6.69, 5.42, 10.63], [-3.34, 8.71, 10.64], [-5.01, 2.73, 11.54], [-1.67, 6.23, 11.65], [-5.01, 3.5, 13.33], [-5.01, 5.44, 13.43], [-3.34, 6.0, 14.34], [-3.34, 8.17, 14.4], [-6.68, 5.45, 16.43], [-3.34, 8.73, 16.49], [-1.67, 8.17, 17.4], [-1.67, 6.22, 17.5], [-5.01, 3.5, 19.18], [-5.01, 5.44, 19.28], [-3.34, 6.0, 20.18], [-3.34, 8.17, 20.25], [-6.68, 5.45, 22.27], [-3.34, 8.73, 22.34], [-1.67, 8.17, 23.25], [-1.67, 6.22, 23.35], [-4.96, 3.49, 25.05], [-4.96, 5.43, 25.12], [-3.32, 5.95, 26.07], [-3.27, 8.09, 26.01], [-6.8, 5.5, 27.92], [-3.34, 8.8, 28.19], [-1.59, 7.99, 28.97], [-1.62, 6.16, 29.19], [1.67, 3.51, 7.53], [1.67, 5.28, 7.89], [-0.0, 0.59, 8.48], [0.0, 2.74, 8.47], [-0.0, 5.42, 10.63], [-0.0, 3.26, 10.64], [1.67, 2.73, 11.54], [-8.36, 6.23, 11.65], [1.67, 3.5, 13.33], [1.67, 5.44, 13.43], [-0.0, 0.55, 14.34], [-0.0, 2.72, 14.4], [-0.0, 5.45, 16.43], [0.0, 3.28, 16.49], [-8.35, 8.17, 17.4], [-8.35, 6.22, 17.5], [1.67, 3.5, 19.18], [1.67, 5.44, 19.28], [-0.0, 0.55, 20.18], [-0.0, 2.72, 20.25], [-0.0, 5.45, 22.27], [0.0, 3.28, 22.34], [-8.35, 8.17, 23.25], [-8.35, 6.22, 23.35], [1.59, 3.53, 25.01], [1.65, 5.48, 25.15], [0.02, 0.56, 26.05], [-0.05, 2.74, 26.15], [0.06, 5.4, 28.26], [-0.05, 3.23, 28.34], [-8.36, 8.05, 28.81], [-8.28, 6.26, 29.3], [-1.67, 3.51, 7.53], [-1.67, 5.28, 7.89], [-0.0, 6.04, 8.48], [-3.34, 2.74, 8.47], [-3.34, 5.42, 10.63], [-3.34, 3.26, 10.64], [-1.67, 2.73, 11.54], [1.67, 6.23, 11.65], [-1.67, 3.5, 13.33], [-1.67, 5.44, 13.43], [0.0, 6.0, 14.34], [-3.34, 2.72, 14.4], [-3.34, 5.45, 16.43], [-3.34, 3.28, 16.49], [-1.67, 2.72, 17.4], [1.67, 6.22, 17.5], [-1.67, 3.5, 19.18], [-1.67, 5.44, 19.28], [0.0, 6.0, 20.18], [-3.34, 2.72, 20.25], [-3.34, 5.45, 22.27], [-3.34, 3.28, 22.34], [-1.67, 2.72, 23.25], [1.67, 6.22, 23.35], [-1.68, 3.49, 25.04], [-1.65, 5.44, 25.15], [0.0, 5.97, 26.09], [-3.3, 2.68, 26.18], [-3.28, 5.35, 28.27], [-3.25, 3.22, 28.32], [-1.66, 2.49, 29.42], [1.72, 6.09, 29.28], [0.03, 3.56, 48.47], [2.28, 4.1, 48.34], [-0.55, 5.74, 47.78], [-2.68, 5.02, 47.1], [-5.99, 6.77, 47.2], [-7.73, 7.76, 47.2], [-2.83, 6.98, 46.66], [0.46, 3.3, 46.22], [-4.75, 7.86, 46.06], [0.31, 5.25, 45.68], [-6.6, 8.95, 45.78], [-1.85, 4.61, 45.36], [-4.89, 6.25, 44.57], [-2.47, 6.73, 44.2], [-8.1, 8.01, 44.14], [0.87, 4.89, 43.77], [-6.03, 8.69, 43.02], [-5.56, 6.63, 42.59], [-2.39, 4.89, 42.6], [-0.54, 3.86, 42.53], [-3.67, 7.38, 42.02], [1.22, 2.94, 41.7], [-1.9, 6.47, 41.19], [-6.91, 9.14, 41.13], [-0.05, 5.42, 41.12], [-6.44, 7.08, 40.7], [-3.34, 5.43, 39.92], [-4.3, 7.73, 39.6], [-0.12, 3.65, 39.46], [-7.52, 9.52, 39.15], [-0.59, 5.71, 38.36], [-2.73, 5.05, 37.94], [-5.9, 6.79, 37.94], [-7.76, 7.82, 37.88], [-2.96, 7.02, 37.37], [0.51, 3.29, 37.04], [-4.71, 7.94, 36.53], [0.28, 5.27, 36.47], [-6.57, 8.98, 36.47], [-1.86, 4.6, 36.04], [-4.97, 6.23, 35.35], [-2.21, 6.63, 34.79], [-8.26, 8.07, 34.83], [0.95, 4.87, 34.41], [-6.06, 8.71, 33.8], [-2.28, 4.76, 33.25], [-5.56, 6.6, 33.46], [-0.48, 3.72, 32.93], [-3.67, 7.35, 32.99], [1.35, 2.86, 32.29], [-1.75, 6.22, 31.61], [-6.8, 9.12, 32.01], [-0.03, 5.3, 31.76], [-6.32, 7.11, 31.53], [-3.56, 5.37, 30.91], [-4.14, 7.57, 30.83], [1.7, 6.28, 48.47], [0.61, 1.37, 48.34], [-2.22, 3.01, 47.78], [-1.01, 7.75, 47.1], [-4.32, 9.49, 47.2], [-6.06, 10.48, 47.2], [-4.5, 4.26, 46.66], [2.13, 6.02, 46.22], [-6.42, 5.13, 46.06], [-1.36, 2.52, 45.68], [-8.28, 6.23, 45.78], [-0.18, 7.34, 45.36], [-3.22, 8.97, 44.57], [-4.14, 4.01, 44.2], [-6.43, 10.74, 44.14], [-0.8, 2.16, 43.77], [-7.7, 5.97, 43.02], [-3.89, 9.35, 42.59], [-0.72, 7.62, 42.6], [1.13, 6.58, 42.53], [-5.34, 4.66, 42.02], [2.89, 5.66, 41.7], [-3.58, 3.74, 41.19], [-8.58, 6.41, 41.13], [-1.72, 2.7, 41.12], [-4.77, 9.8, 40.7], [-1.66, 8.16, 39.92], [-5.97, 5.0, 39.6], [1.55, 6.37, 39.46], [-9.19, 6.79, 39.15], [-2.26, 2.99, 38.36], [-1.06, 7.78, 37.94], [-4.23, 9.51, 37.94], [-6.08, 10.55, 37.88], [-4.63, 4.3, 37.37], [2.18, 6.02, 37.04], [-6.39, 5.21, 36.53], [-1.39, 2.54, 36.47], [-8.24, 6.26, 36.47], [-0.19, 7.33, 36.04], [-3.29, 8.97, 35.34], [-3.93, 3.93, 34.98], [-6.59, 10.84, 34.83], [-0.74, 2.17, 34.41], [-7.7, 5.97, 33.71], [-0.61, 7.49, 33.2], [-3.87, 9.34, 33.44], [1.15, 6.41, 32.91], [-5.34, 4.62, 32.98], [-0.28, 0.2, 32.39], [-3.59, 3.71, 31.99], [-8.49, 6.36, 31.79], [-1.79, 2.77, 31.36], [-4.71, 9.7, 31.48], [-5.2, 2.86, 30.81], [-5.92, 5.04, 30.67]], "relaxed_positions_A": [[-5.01, 8.96, 7.53], [-8.36, 5.28, 7.89], [-6.69, 6.04, 8.48], [-6.68, 8.19, 8.47], [-6.69, 10.87, 10.63], [-6.68, 8.71, 10.64], [-5.01, 8.18, 11.54], [-5.01, 6.23, 11.65], [-5.01, 8.95, 13.33], [-8.35, 5.44, 13.43], [-6.68, 6.0, 14.34], [-6.68, 8.17, 14.4], [-6.68, 10.9, 16.43], [-6.68, 8.73, 16.49], [-5.01, 8.17, 17.4], [-5.01, 6.22, 17.5], [-5.01, 8.95, 19.18], [-8.35, 5.44, 19.28], [-6.68, 6.0, 20.18], [-6.68, 8.17, 20.25], [-6.68, 10.9, 22.27], [-6.68, 8.73, 22.34], [-5.01, 8.17, 23.25], [-5.01, 6.22, 23.35], [-4.98, 8.95, 25.03], [-8.38, 5.45, 25.09], [-6.7, 6.04, 25.89], [-6.74, 8.2, 25.92], [0.01, 0.1, 28.2], [-6.78, 8.83, 28.06], [-5.1, 8.07, 28.31], [-5.1, 6.32, 28.8], [-5.01, 3.51, 7.53], [-5.01, 5.28, 7.89], [-3.34, 6.04, 8.48], [-3.34, 8.19, 8.47], [-6.69, 5.42, 10.63], [-3.34, 8.71, 10.64], [-5.01, 2.73, 11.54], [-1.67, 6.23, 11.65], [-5.01, 3.5, 13.33], [-5.01, 5.44, 13.43], [-3.34, 6.0, 14.34], [-3.34, 8.17, 14.4], [-6.68, 5.45, 16.43], [-3.34, 8.73, 16.49], [-1.67, 8.17, 17.4], [-1.67, 6.22, 17.5], [-5.01, 3.5, 19.18], [-5.01, 5.44, 19.28], [-3.34, 6.0, 20.18], [-3.34, 8.17, 20.25], [-6.68, 5.45, 22.27], [-3.34, 8.73, 22.34], [-1.67, 8.17, 23.25], [-1.67, 6.22, 23.35], [-4.96, 3.49, 25.05], [-4.96, 5.43, 25.13], [-3.32, 5.95, 26.08], [-3.27, 8.09, 26.02], [-6.81, 5.49, 27.92], [-3.35, 8.8, 28.18], [-1.58, 7.99, 28.98], [-1.62, 6.16, 29.19], [1.67, 3.51, 7.53], [1.67, 5.28, 7.89], [-0.0, 0.59, 8.48], [0.0, 2.74, 8.47], [-0.0, 5.42, 10.63], [-0.0, 3.26, 10.64], [1.67, 2.73, 11.54], [-8.36, 6.23, 11.65], [1.67, 3.5, 13.33], [1.67, 5.44, 13.43], [0.0, 0.55, 14.34], [0.0, 2.72, 14.4], [0.0, 5.45, 16.43], [0.0, 3.28, 16.49], [-8.35, 8.17, 17.4], [-8.35, 6.22, 17.5], [1.67, 3.5, 19.18], [1.67, 5.44, 19.28], [0.0, 0.55, 20.18], [0.0, 2.72, 20.25], [0.0, 5.45, 22.27], [0.0, 3.28, 22.34], [-8.35, 8.17, 23.25], [-8.35, 6.22, 23.35], [1.59, 3.53, 25.0], [1.65, 5.48, 25.15], [0.02, 0.56, 26.04], [-0.05, 2.74, 26.15], [0.06, 5.39, 28.28], [-0.05, 3.22, 28.34], [-8.36, 8.04, 28.82], [-8.28, 6.25, 29.31], [-1.67, 3.51, 7.53], [-1.67, 5.28, 7.89], [-0.0, 6.04, 8.48], [-3.34, 2.74, 8.47], [-3.34, 5.42, 10.63], [-3.34, 3.26, 10.64], [-1.67, 2.73, 11.54], [1.67, 6.23, 11.65], [-1.67, 3.5, 13.33], [-1.67, 5.44, 13.43], [0.0, 6.0, 14.34], [-3.34, 2.72, 14.4], [-3.34, 5.45, 16.43], [-3.34, 3.28, 16.49], [-1.67, 2.72, 17.4], [1.67, 6.22, 17.5], [-1.67, 3.5, 19.18], [-1.67, 5.44, 19.28], [0.0, 6.0, 20.18], [-3.34, 2.72, 20.25], [-3.34, 5.45, 22.27], [-3.34, 3.28, 22.34], [-1.67, 2.72, 23.25], [1.67, 6.22, 23.35], [-1.68, 3.49, 25.04], [-1.66, 5.44, 25.15], [0.0, 5.97, 26.08], [-3.3, 2.69, 26.19], [-3.29, 5.35, 28.32], [-3.25, 3.22, 28.32], [-1.66, 2.49, 29.44], [1.72, 6.09, 29.27], [0.03, 3.55, 48.48], [2.28, 4.09, 48.35], [-0.55, 5.73, 47.79], [-2.68, 5.02, 47.11], [-5.99, 6.76, 47.21], [-7.73, 7.75, 47.21], [-2.83, 6.97, 46.67], [0.46, 3.29, 46.23], [-4.74, 7.85, 46.07], [0.31, 5.24, 45.69], [-6.6, 8.95, 45.79], [-1.85, 4.6, 45.36], [-4.89, 6.24, 44.58], [-2.47, 6.72, 44.21], [-8.1, 8.0, 44.15], [0.87, 4.88, 43.78], [-6.03, 8.68, 43.03], [-5.56, 6.62, 42.6], [-2.39, 4.89, 42.6], [-0.54, 3.85, 42.54], [-3.67, 7.37, 42.03], [1.22, 2.93, 41.7], [-1.9, 6.46, 41.2], [-6.91, 9.13, 41.14], [-0.05, 5.42, 41.13], [-6.44, 7.07, 40.71], [-3.34, 5.42, 39.93], [-4.3, 7.72, 39.61], [-0.12, 3.64, 39.47], [-7.52, 9.51, 39.15], [-0.59, 5.71, 38.37], [-2.73, 5.05, 37.94], [-5.9, 6.78, 37.95], [-7.75, 7.82, 37.89], [-2.96, 7.02, 37.38], [0.51, 3.29, 37.05], [-4.71, 7.93, 36.54], [0.28, 5.26, 36.48], [-6.57, 8.97, 36.48], [-1.86, 4.6, 36.05], [-4.96, 6.22, 35.35], [-2.23, 6.63, 34.84], [-8.25, 8.07, 34.86], [0.94, 4.86, 34.41], [-6.05, 8.7, 33.81], [-2.28, 4.77, 33.25], [-5.56, 6.6, 33.46], [-0.46, 3.73, 32.95], [-3.65, 7.34, 32.98], [1.35, 2.86, 32.29], [-1.76, 6.24, 31.68], [-6.79, 9.11, 32.02], [-0.03, 5.33, 31.78], [-6.32, 7.12, 31.53], [-3.56, 5.38, 30.9], [-4.15, 7.57, 30.83], [1.7, 6.27, 48.48], [0.61, 1.37, 48.35], [-2.22, 3.0, 47.79], [-1.01, 7.74, 47.11], [-4.32, 9.48, 47.21], [-6.06, 10.48, 47.21], [-4.5, 4.25, 46.67], [2.13, 6.02, 46.23], [-6.42, 5.13, 46.07], [-1.36, 2.51, 45.69], [-8.28, 6.22, 45.79], [-0.18, 7.33, 45.36], [-3.22, 8.96, 44.58], [-4.14, 4.0, 44.21], [-6.43, 10.73, 44.15], [-0.8, 2.15, 43.78], [-7.7, 5.96, 43.03], [-3.89, 9.34, 42.6], [-0.72, 7.61, 42.6], [1.13, 6.57, 42.54], [-5.34, 4.65, 42.03], [2.89, 5.65, 41.7], [-3.58, 3.73, 41.2], [-8.58, 6.41, 41.14], [-1.72, 2.69, 41.13], [-4.77, 9.79, 40.71], [-1.66, 8.15, 39.93], [-5.97, 4.99, 39.61], [1.55, 6.36, 39.47], [-9.19, 6.78, 39.15], [-2.26, 2.98, 38.37], [-1.06, 7.77, 37.94], [-4.23, 9.5, 37.95], [-6.08, 10.54, 37.89], [-4.63, 4.29, 37.38], [2.18, 6.01, 37.05], [-6.38, 5.21, 36.54], [-1.39, 2.53, 36.48], [-8.24, 6.25, 36.48], [-0.19, 7.32, 36.05], [-3.29, 8.96, 35.34], [-3.93, 3.93, 35.0], [-6.56, 10.83, 34.85], [-0.76, 2.16, 34.41], [-7.7, 5.97, 33.71], [-0.62, 7.5, 33.22], [-3.86, 9.33, 33.45], [1.16, 6.42, 32.97], [-5.34, 4.62, 32.97], [-0.29, 0.19, 32.41], [-3.58, 3.72, 32.0], [-8.5, 6.35, 31.81], [-1.79, 2.79, 31.36], [-4.72, 9.7, 31.48], [-5.2, 2.88, 30.81], [-5.92, 5.05, 30.69]], "largest_force_eV_per_A": 0.011}, "notes_on_the_results": {"warnings": ["CaSc₂O₄'s bare levels, and so the dipole, are those of its partly filled plane, and may be far from a real surface's. So may the line-up, where the crystals hardly bond."]}, "run_times": ["structure search with the learned potential PET-MAD and D3 (240 atoms): 647 s on 16 vCPUs (AMD EPYC).", "r²SCAN+rVV10 potentials and edges of a bulk crystal in our DFT code, 2 runs (8 to 28 atoms): 4 to 17 s each on 16 vCPUs (AMD EPYC, Intel Xeon).", "HSE06 band edges of a bulk crystal in our DFT code (8 atoms): 22 s on 16 vCPUs (AMD EPYC).", "HSE06 band edges of a bulk crystal in our DFT code (28 atoms): 17 s on 60 vCPUs (AMD EPYC).", "r²SCAN+rVV10 relaxation of a slab in our DFT code, 5 runs (112 to 240 atoms): 126 to 2,043 s each on 16 vCPUs (AMD EPYC, Intel Xeon).", "r²SCAN+rVV10 single point of a slab in our DFT code, 5 runs (112 to 240 atoms): 65 to 331 s each on 16 vCPUs (Intel Xeon)."]}